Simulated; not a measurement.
{"formula": "LaGdO3", "space_group": "Pnma", "property": "magnetic ground state among collinear orders", "method": {"name": "r²SCAN", "program": "dft", "known_error": "On compounds whose moments are Gd's in our tests, it told rightly whether a magnet has a net moment or is an antiferromagnet in 74 of 88, and gave a net moment to 14 of the 68 antiferromagnets. Its competing phases and elements may have used one too. Put on one zero, their energies agreed within 0.13 meV per atom in nine of ten, but about one magnetic run in fifty ended in another state."}, "notes": ["The moments are spins alone, and a site's is that within a sphere whose radius is about 0.4 of its atom's shortest bond.", "The gap in r²SCAN is typically 20 to 30% too narrow, by our tests."], "caution": "Some of these results are doubtful; see the notes after them.", "structure": {"cell": {"a": 6.151, "b": 8.641, "c": 5.938}, "sites": [["La", "4c", 0.0491, 0.25, 0.484], ["Gd", "4a", 0, 0, 0], ["O", "4c", 0.4336, 0.25, 0.6365], ["O", "8d", 0.1914, 0.5727, 0.6894]], "relaxed_in": "r²SCAN", "starting_structure": "a guess, made by putting other elements into another crystal's structure, and relaxing or resizing it with learned potentials"}, "values": {"magnetic_order": "antiferromagnetic", "kind_of_order_is_decided_in_this_method": false, "net_moment_μB_per_formula_unit": 0.0, "site_moments_μB": {"Gd": [6.84, -6.84]}, "list_of_orders": [{"order": "the ground state's order (spins opposed in all of the Gd–Gd pairs at 4.27 Å, all at 4.32 Å and none at 6.15 Å)", "energy_meV_per_magnetic_atom": -1.0}, {"order": "spins opposed in all of the Gd–Gd pairs at 4.27 Å, half at 4.32 Å and none at 6.15 Å", "energy_meV_per_magnetic_atom": -0.9}, {"order": "spins opposed in all of the Gd–Gd pairs at 4.27 Å, none at 4.32 Å and none at 6.15 Å", "energy_meV_per_magnetic_atom": -0.8}, {"order": "spins opposed in half of the Gd–Gd pairs at 4.27 Å, all at 4.32 Å and all at 6.15 Å", "energy_meV_per_magnetic_atom": -0.7}, {"order": "parallel spins", "energy_meV_per_magnetic_atom": 0}]}, "ground_state": {"method": "r²SCAN", "program": "dft", "energy_above_hull_meV_per_atom": 36}, "notes_on_the_results": {"notes": ["By their coarse meshes of k-points, the list's energies can be several meV off.", "Another structure of this formula, one built by analogy with a form of GdErO₃, in space group C2, lies 19 meV per atom below the crystal.", "The magnetic order is undecided, since the lowest states are too close to rank with confidence. One of them has a net moment of 3.5 μB per formula unit, and the values are for another. Spins are opposed in all of the Gd–Gd pairs at 4.27 Å and in all at 4.32 Å. The spins form alternating (110) layers, 2.5 Å apart.", "This is the lowest state found from 17 collinear starts. The list's distances and energies, per Gd, are from rougher runs with fewer k-points, on the structure relaxed from parallel spins. With the full k-points, and relaxed only where that promised a gain, this state lies 1.0 meV per Gd below parallel spins. Relaxing this order promised next to no gain, so its structure is the one to which the parallel start relaxed. The gap depends on the order: in r²SCAN and on the same k-points, another state, with a net moment of 3.5 μB per formula unit, has a gap that is 0.27 eV narrower. In the rougher runs, an opposed order at −1.0 meV per Gd has a gap in r²SCAN that is 0.38 eV wider than parallel spins'. The list leaves out further states, from −0.6 up."]}}